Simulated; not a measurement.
{"formula": "CsPt2B2", "space_group": "C2/m", "property": "Bader charges", "method": {"name": "r²SCAN, with Bader's analysis of the density", "program": "our DFT code", "known_error": "In our tests on over 100 crystals, our DFT code's and VASP's mean charges of an element differed by 0.01 e in the median, and by about 0.3 e at most, in perchlorates, where our DFT code's match a calculation with all the electrons."}, "notes": ["A Bader charge is not an oxidation state: in a salt it's usually smaller, and in an alloy it also counts how the atoms share the space.", "Our own script averages the atoms' charges, and gives any maximum of the density on a bond between two like atoms of a non-metal or metalloid to those atoms.", "Electrons between the atoms, as in an electride, count as an atom's unless the density has a maximum there.", "The values leave out spin–orbit coupling."], "values": {"mean_charges_e": {"Cs": 0.78, "Pt": -0.51, "B": 0.12}, "mean_basin_volumes_Å3": {"Cs": 40.2, "Pt": 25.2, "B": 10.2}}, "structure": {"cell": {"a": 5.195, "b": 6.612, "c": 7.111, "beta": 113.38}, "sites": [["Cs", "2a", 0, 0, 0], ["Pt", "4h", 0, 0.2058, 0.5], ["B", "4i", 0.3289, 0, 0.5109]], "relaxed_in": "r²SCAN", "starting_structure": "a guess, made by putting other elements into another crystal's structure, and relaxing or resizing it with learned potentials"}, "ground_state": {"method": "r²SCAN", "program": "our DFT code", "energy_above_hull_meV_per_atom": 0, "magnetic_order": "none"}, "run_times": {"this_property": ["Our DFT code, r²SCAN single point with Bader charges (5 atoms, 810 k-points): 35 s on 4 vCPUs (Intel Xeon)."]}}